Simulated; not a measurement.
{"formula": "Y11Mg9Pt4", "space_group": "Cmmm", "property": "Bader charges", "method": {"name": "r²SCAN, with Bader's analysis of the density", "program": "our DFT code", "known_error": "In our tests on over 100 crystals, our DFT code's and VASP's mean charges of an element differed by 0.01 e in the median, and by about 0.3 e at most, in perchlorates, where our DFT code's match a calculation with all the electrons."}, "notes": ["Sites are numbered by element in the order of the structure's list, and are given only where an element's atoms differ by 0.05 e or more.", "A Bader charge is not an oxidation state: in a salt it's usually smaller, and in an alloy it also counts how the atoms share the space.", "Our own script averages the atoms' charges, and gives any maximum of the density on a bond between two like atoms of a non-metal or metalloid to those atoms.", "Electrons between the atoms, as in an electride, count as an atom's unless the density has a maximum there.", "The values leave out spin–orbit coupling."], "caution": "The crystal's structure or ground state is in some doubt; see the notes after the results.", "values": {"mean_charges_e": {"Y": 1.26, "Mg": -0.16, "Pt": -2.97}, "charges_of_unlike_sites_e": {"Y1": 0.82, "Y2": 1.58, "Y3": 0.94, "Y4": 1.59, "Y5": 1.21, "Mg1": 0.93, "Mg2": -0.37, "Mg3": -0.22}, "mean_basin_volumes_Å3": {"Y": 20.7, "Mg": 24.1, "Pt": 39.4}, "electrons_outside_the_atoms_per_formula_unit": 0.57}, "structure": {"cell": {"a": 14.749, "b": 22.288, "c": 3.699}, "sites": [["Y", "2a", 0, 0, 0], ["Y", "4g", 0.3104, 0, 0], ["Y", "4i", 0, 0.1583, 0], ["Y", "4i", 0, 0.3728, 0], ["Y", "8p", 0.2471, 0.1684, 0], ["Mg", "2c", 0.5, 0, 0.5], ["Mg", "8q", 0.1059, 0.2614, 0.5], ["Mg", "8q", 0.1464, 0.071, 0.5], ["Pt", "8q", 0.1497, 0.3998, 0.5]], "relaxed_in": "r²SCAN", "starting_structure": "a guess, made by putting other elements into another crystal's structure, and relaxing or resizing it with learned potentials"}, "ground_state": {"method": "r²SCAN", "program": "our DFT code", "energy_above_hull_meV_per_atom": 0, "magnetic_order": "ferromagnetic", "kind_of_order_is_decided_in_this_method": false}, "notes_on_the_results": {"notes": ["The density has maxima away from the nuclei, whose 0.57 electrons per formula unit belong to no atom.", "The remaining notes are on the crystal's structure and ground state.", "The magnetic order is undecided, since the lowest states are too close to rank with confidence. DFT often gives a metal weak moments that the real one lacks, so this one's may not be real."]}, "run_times": {"this_property": ["Our DFT code, r²SCAN single point with Bader charges (24 atoms, 176 k-points, spin-polarised): 2.5 min on 16 vCPUs (Intel Xeon)."]}}